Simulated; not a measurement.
{"series": "Wet etching by OH⁻ with N(CH₃)₄⁺, with 3 further water molecules: Si–Si bonds of a centre with F in cages cut from silicon", "what_changes": "the site", "about": "These values are gathered from the members' own records, and the series may have further members that aren't given here. A pair of members is compared in the methods that have both. The methods disagree on it if two put it in opposite orders, each by more than any stated margin, and it's otherwise too close to tell if one is within that margin. Signs are counted likewise. A percentage is null where the mean size is within the margin. Agreement between methods doesn't show that they're right.", "quantities": [{"quantity": "the free-energy barrier at 25 °C, in kJ/mol, as the largest rise from the separate reactants, their complex or an intermediate", "methods_and_checks": ["Each cluster is a free molecule, whose name gives the bond that breaks after a dash, or as atoms 1 and 2 of its SMILES, and one step's rate isn't a film's etch rate. The functionals' values are def2-TZVPD single points by PySCF 2.15.1, in SMD water unless another continuum is named, on B3LYP-D4's structures, which a learned potential proposed, and with B3LYP-D4's vibrations. Any CCSD(T) is Psi4 1.11's DLPNO, with MP2's correction to the basis limit and ωB97M-V's solvation. The separate reactants are the cluster alone, and the etchant with its waters, each at 1 mol/L but for water, which is pure. Every method's barrier is along the path whose top is the lowest found by ωB97M-V, though it may start from a minimum beside that path, and every method's highest free energy is on that same path, which needn't be the lowest by the other methods. These calculations missed their check against measurements. ωB97M-V's barriers are 13 kJ/mol (17%) off on average for molecules in water, and order 49 of 53 clearly different pairs rightly, but its differences are about as far off as the measured ones are large. Against films' etch rates it's 27 kJ/mol (30%) off for Si, Ge and their compounds, and 44 (54%) too low for metals' oxides. It orders only 24 of 35 clear pairs of films rightly, and wrongly makes nitride faster than silica in dilute HF, and Ge slower than Si in H₂O₂.", "Water's own path also runs in such a bath, so a barrier above water's doesn't mean that this etchant slows the step.", "The etchant's parts start together, and the cost of bringing them together from a dilute bath is left out."], "members": [{"member": "SiF–Si at a corner of a ten-atom cage cut from silicon and capped with H, as on a (111) face", "note": "Associative. Its zero leaves out the coming together of C₄H₁₂N⁺ and OH⁻ from a dilute bath, whose free energy is +6 kJ/mol by ωB97M-V at 1 mol/L, from three waters round each.", "ωB97M-V": 42.2, "PBE0-D3(BJ)": 44.3, "r²SCAN-D4": 42.5, "LC-ωPBE-D3(BJ)": 45.8, "ωB97M-V in C-PCM": 40.9}, {"member": "SiF₂–Si on an edge of a ten-atom cage cut from silicon and capped with H, as on a (100) face", "note": "Associative. Its zero leaves out the coming together of C₄H₁₂N⁺ and OH⁻ from a dilute bath, whose free energy is +6 kJ/mol by ωB97M-V at 1 mol/L, from three waters round each. Its record lists a doubt.", "ωB97M-V": 33.9, "PBE0-D3(BJ)": 40.8, "r²SCAN-D4": 38.2, "LC-ωPBE-D3(BJ)": 37.3, "ωB97M-V in C-PCM": 40.4}], "agreement": {"margin": 4.0, "all methods": {"on_each_member's_sign": {"agree": 2, "disagree": 0}, "on_each_pair's_order": {"agree": 0, "disagree": 0, "too_close_to_tell": 1}}, "PBE0-D3(BJ) against ωB97M-V": {"on_each_member's_sign": {"agree": 2, "disagree": 0}, "on_each_pair's_order": {"agree": 0, "disagree": 0, "too_close_to_tell": 1}, "mean_difference": 4.5, "mean_absolute_difference_as_percent_of_the_mean_size": 11.8, "mean_absolute_difference_in_changes_between_members_as_percent_of_their_mean_size": 57.8}, "r²SCAN-D4 against ωB97M-V": {"on_each_member's_sign": {"agree": 2, "disagree": 0}, "on_each_pair's_order": {"agree": 1, "disagree": 0}, "mean_difference": 2.3, "mean_absolute_difference_as_percent_of_the_mean_size": 6.0, "mean_absolute_difference_in_changes_between_members_as_percent_of_their_mean_size": 48.2}, "LC-ωPBE-D3(BJ) against ωB97M-V": {"on_each_member's_sign": {"agree": 2, "disagree": 0}, "on_each_pair's_order": {"agree": 1, "disagree": 0}, "mean_difference": 3.5, "mean_absolute_difference_as_percent_of_the_mean_size": 9.2, "mean_absolute_difference_in_changes_between_members_as_percent_of_their_mean_size": 2.4}, "ωB97M-V in C-PCM against ωB97M-V": {"on_each_member's_sign": {"agree": 2, "disagree": 0}, "on_each_pair's_order": {"agree": 0, "disagree": 0, "too_close_to_tell": 1}, "mean_difference": 2.6, "mean_absolute_difference_as_percent_of_the_mean_size": 10.2, "mean_absolute_difference_in_changes_between_members_as_percent_of_their_mean_size": 94.0}}}, {"quantity": "the path's highest free energy above the separate reactants at 25 °C, in kJ/mol", "methods_and_checks": ["Each cluster is a free molecule, whose name gives the bond that breaks after a dash, or as atoms 1 and 2 of its SMILES, and one step's rate isn't a film's etch rate. The functionals' values are def2-TZVPD single points by PySCF 2.15.1, in SMD water unless another continuum is named, on B3LYP-D4's structures, which a learned potential proposed, and with B3LYP-D4's vibrations. Any CCSD(T) is Psi4 1.11's DLPNO, with MP2's correction to the basis limit and ωB97M-V's solvation. The separate reactants are the cluster alone, and the etchant with its waters, each at 1 mol/L but for water, which is pure. Every method's barrier is along the path whose top is the lowest found by ωB97M-V, though it may start from a minimum beside that path, and every method's highest free energy is on that same path, which needn't be the lowest by the other methods. These calculations missed their check against measurements. ωB97M-V's barriers are 13 kJ/mol (17%) off on average for molecules in water, and order 49 of 53 clearly different pairs rightly, but its differences are about as far off as the measured ones are large. Against films' etch rates it's 27 kJ/mol (30%) off for Si, Ge and their compounds, and 44 (54%) too low for metals' oxides. It orders only 24 of 35 clear pairs of films rightly, and wrongly makes nitride faster than silica in dilute HF, and Ge slower than Si in H₂O₂.", "Water's own path also runs in such a bath, so a barrier above water's doesn't mean that this etchant slows the step.", "The etchant's parts start together, and the cost of bringing them together from a dilute bath is left out."], "members": [{"member": "SiF–Si at a corner of a ten-atom cage cut from silicon and capped with H, as on a (111) face", "ωB97M-V": 42.2, "PBE0-D3(BJ)": 44.3, "r²SCAN-D4": 42.5, "LC-ωPBE-D3(BJ)": 45.8, "ωB97M-V in C-PCM": 40.9}, {"member": "SiF₂–Si on an edge of a ten-atom cage cut from silicon and capped with H, as on a (100) face", "ωB97M-V": 33.9, "PBE0-D3(BJ)": 40.8, "r²SCAN-D4": 38.2, "LC-ωPBE-D3(BJ)": 37.3, "ωB97M-V in C-PCM": 40.4}], "agreement": {"margin": 4.0, "all methods": {"on_each_member's_sign": {"agree": 2, "disagree": 0}, "on_each_pair's_order": {"agree": 0, "disagree": 0, "too_close_to_tell": 1}}, "PBE0-D3(BJ) against ωB97M-V": {"on_each_member's_sign": {"agree": 2, "disagree": 0}, "on_each_pair's_order": {"agree": 0, "disagree": 0, "too_close_to_tell": 1}, "mean_difference": 4.5, "mean_absolute_difference_as_percent_of_the_mean_size": 11.8, "mean_absolute_difference_in_changes_between_members_as_percent_of_their_mean_size": 57.8}, "r²SCAN-D4 against ωB97M-V": {"on_each_member's_sign": {"agree": 2, "disagree": 0}, "on_each_pair's_order": {"agree": 1, "disagree": 0}, "mean_difference": 2.3, "mean_absolute_difference_as_percent_of_the_mean_size": 6.0, "mean_absolute_difference_in_changes_between_members_as_percent_of_their_mean_size": 48.2}, "LC-ωPBE-D3(BJ) against ωB97M-V": {"on_each_member's_sign": {"agree": 2, "disagree": 0}, "on_each_pair's_order": {"agree": 1, "disagree": 0}, "mean_difference": 3.5, "mean_absolute_difference_as_percent_of_the_mean_size": 9.2, "mean_absolute_difference_in_changes_between_members_as_percent_of_their_mean_size": 2.4}, "ωB97M-V in C-PCM against ωB97M-V": {"on_each_member's_sign": {"agree": 2, "disagree": 0}, "on_each_pair's_order": {"agree": 0, "disagree": 0, "too_close_to_tell": 1}, "mean_difference": 2.6, "mean_absolute_difference_as_percent_of_the_mean_size": 10.2, "mean_absolute_difference_in_changes_between_members_as_percent_of_their_mean_size": 94.0}}}]}